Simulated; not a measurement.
{"subject": "Diffusion of Ti along the Σ7 (21-30)[0001] symmetric tilt boundary of Ru (hcp)", "series": ["Solutes and the host's own atoms diffusing along the Σ7 (21-30)[0001] symmetric tilt boundary of Ru (hcp), in which the moving element changes", "Diffusion of Ti along grain boundaries of Ru (hcp), in which the boundary changes", "Diffusion of Ti along the Σ7 (21-30)[0001] symmetric tilt boundary of metals, in which the host changes"], "method": "Plane-wave PAW r²SCAN, at a cutoff of 450 eV, with no spin–orbit coupling, zero-point energy, tunnelling or entropy. The periodic cell has 108 sites and one defect, 8.3 Å from its images. Its size is fixed, as are the atoms at its second boundary, 12.2 Å away. The perfect crystal's cell has 96 sites, and meshes that are about as dense. A learned potential proposed the defect's forms and the hops between them, some of several atoms at once, within about 4.5 Å of the boundary. An optimiser of ours then relaxed on r²SCAN's forces the forms that might be lowest, and the forms and saddles of the lowest routes, aiming at 0.03 eV/Å, on 6 k-points and with a Gaussian smearing of 0.25 eV. Those runs had no spin. It passed by those of the host's hops that the potential, corrected by the case's DFT results, put about 0.3 eV or more under their route's top. For some lesser hop it found only a path that stays under the route's top, and no saddle. Hops in which atoms pass from site to site in a ring round the cell were left out. Each relaxed hop was traced from end to end, in steps that move no atom by more than about 1 Å, so a short one may have no points but its ends and its top. No frequencies were calculated. Each energy is a single point on 39 k-points, with a search for lower electronic states, extrapolated from a smearing of 0.15 eV. There the program solves a few k-points and interpolates to the rest, and the search's trials take a coarser mesh. The other methods are such single points on r²SCAN's deciding structures, on 39 k-points, scaled to their own volume of Ru: PBEsol (360 eV, lengths × 0.9954) and RPBE (360 eV, lengths × 1.0116). Lengths, charges and moments are r²SCAN's. A route is a chain of hops that carries Ti on without end, at least partly along the named direction, and its migration barrier is its highest point over that defect's lowest form. A guest and its vacancy or extra atom travel together, within about half the cell's width, so routes on which they part are left out. Each activation energy counts from the lowest state in its own cell, so where the boundary binds the mover it can have a higher one than the crystal and still carry more. An activation energy adds the cost of forming that defect from the lowest state of Ti in the same cell, with the host's atoms taken from or given to the perfect crystal.", "known_errors": "In random cases without a gap, a second search, twice as hard and on another potential, changed the easiest direction's value by 0.03 eV on average (2% of the mean value), and by over 0.1 eV in 4 of 32, and the other direction's by 0.02 eV on average (1% of the mean value), and by over 0.1 eV in 3 of 32. In tests, mostly of metals' grain boundaries, a new search in a cell of about twice the area changed the easiest direction's value by 0.15 eV on average (8% of the mean value), and by over 0.1 eV in 7 of 12, and the other direction's by 0.13 eV on average (6% of the mean value), and by over 0.1 eV in 3 of 11. One ordered boundary or interface at 0 K isn't a real one, which is more disordered and has many routes.", "lab_check": "This sort missed its lab check, of activation energies in metals. Differences between guests in one metal were off by 0.41 eV, or 148% of their measured size. Differences between metals' self-diffusion were off by 0.50 eV, or 54% of their measured size. Most guests' measurements are of the triple product, which includes segregation, and were compared with the route's top over the guest in the perfect crystal. The median of three of our higher-energy boundaries stood for a polycrystal. Each was taken in its easiest direction, though a real polycrystal needs the harder ones too.", "clean_boundary": {"method": "r²SCAN", "crystal": "hcp", "sigma": 7, "disorientation_deg": 21.79, "energy_J_m2": 1.841, "excess_volume_A": 0.29, "work_of_separation_J_m2": 5.22, "roomiest_hole_radius_A": 2.02, "roomiest_hole_radius_in_the_bulk_A": 1.89, "repeat_in_coincidence_cells": 1, "found_by": "A search of 1,330 trials on interatomic potentials, ranked by the learned PET-MAD, varied the grains' slide, the boundary's number of atoms and its repeat, at the crystal's composition. r²SCAN relaxed the lowest candidates, and this is the lowest of those that ended soundly, or the simplest that ties with it."}, "doubts": ["Some of these results are doubtful; see the notes after them."], "in_the_perfect_crystal": [{"defect": "Ti on a site", "searched": {"PET-MAD": {"starts": 5, "forms": 1}, "r²SCAN": {"forms": 1}}, "forms": [{"form": "A", "Ti": {"neighbours_A": {"Ru": [2.66, 2.66, 2.66, 2.66, 2.66, 2.66, 2.72, 2.73, 2.73, 2.73, 2.73, 2.73]}, "next_atom_beyond_those_A": 3.77, "Voronoi_volume_A3": 13.8, "from_the_nearest_Ru_site_A": 0.0, "Bader_charge_e": 1.45}, "over_the_lowest_form_eV": {"r²SCAN": 0.0}}], "lowest_form_over_the_lowest_state_of_Ti_here_eV": {"r²SCAN": 0.0, "PBEsol": 0.0, "RPBE": 0.0}}, {"defect": "Ti in place of Ru, with one Ru vacancy", "searched": {"PET-MAD": {"starts": 40, "forms": 15, "paths": 51}, "r²SCAN": {"forms": 9, "paths": 2, "further_tops_looked_at": 6}}, "forms": [{"form": "A", "Ti": {"neighbours_A": {"Ru": [2.61, 2.61, 2.65, 2.65, 2.72, 2.72, 2.72, 2.75, 2.75, 2.78, 2.78]}, "next_atom_beyond_those_A": 3.67, "Voronoi_volume_A3": 15.2, "from_the_nearest_Ru_site_A": 0.13, "Bader_charge_e": 1.45}, "emptiest_Ru_site_before_it_was_emptied": {"neighbours_A": {"Ru": [2.64, 2.64, 2.64, 2.64, 2.64, 2.64, 2.7, 2.7, 2.7, 2.7, 2.7, 2.7]}, "next_atom_beyond_those_A": 3.78, "Voronoi_volume_A3": 13.5}, "nearest_atom_to_that_site_now_A": 2.51, "Ti_to_that_A": 2.51, "over_the_lowest_form_eV": {"r²SCAN": 0.0}}, {"form": "B", "Ti": {"neighbours_A": {"Ru": [2.62, 2.62, 2.65, 2.67, 2.67, 2.7, 2.71, 2.71, 2.76, 2.8, 2.87]}, "next_atom_beyond_those_A": 3.66, "Voronoi_volume_A3": 15.2, "from_the_nearest_Ru_site_A": 0.13, "Bader_charge_e": 1.44}, "emptiest_Ru_site_before_it_was_emptied": {"neighbours_A": {"Ru": [2.64, 2.64, 2.64, 2.64, 2.64, 2.64, 2.7, 2.7, 2.7, 2.7, 2.7, 2.7]}, "next_atom_beyond_those_A": 3.78, "Voronoi_volume_A3": 13.5}, "nearest_atom_to_that_site_now_A": 2.58, "Ti_to_that_A": 2.58, "over_the_lowest_form_eV": {"r²SCAN": 0.07}}, {"form": "C", "Ti": {"neighbours_A": {"Ru": [2.66, 2.66, 2.66, 2.66, 2.67, 2.67, 2.72, 2.72, 2.72, 2.72, 2.72, 2.73]}, "next_atom_beyond_those_A": 3.77, "Voronoi_volume_A3": 13.8, "from_the_nearest_Ru_site_A": 0.0, "Bader_charge_e": 1.46}, "emptiest_Ru_site_before_it_was_emptied": {"neighbours_A": {"Ru": [2.64, 2.64, 2.64, 2.64, 2.64, 2.64, 2.7, 2.7, 2.7, 2.7, 2.7, 2.7]}, "next_atom_beyond_those_A": 3.78, "Voronoi_volume_A3": 13.5}, "nearest_atom_to_that_site_now_A": 2.6, "Ti_to_that_A": 6.58, "over_the_lowest_form_eV": {"r²SCAN": 0.07}}, {"form": "D", "Ti": {"neighbours_A": {"Ru": [2.66, 2.66, 2.66, 2.66, 2.66, 2.66, 2.71, 2.71, 2.72, 2.72, 2.74, 2.74]}, "next_atom_beyond_those_A": 3.77, "Voronoi_volume_A3": 13.8, "from_the_nearest_Ru_site_A": 0.01, "Bader_charge_e": 1.45}, "emptiest_Ru_site_before_it_was_emptied": {"neighbours_A": {"Ru": [2.64, 2.64, 2.64, 2.64, 2.64, 2.64, 2.7, 2.7, 2.7, 2.7, 2.7, 2.7]}, "next_atom_beyond_those_A": 3.78, "Voronoi_volume_A3": 13.5}, "nearest_atom_to_that_site_now_A": 2.61, "Ti_to_that_A": 4.69, "over_the_lowest_form_eV": {"r²SCAN": 0.08}}], "lowest_form_over_the_lowest_state_of_Ti_here_eV": {"r²SCAN": 2.77, "PBEsol": 2.97, "RPBE": 2.6}, "main_hops": [{"hop": 1, "between_forms": ["A", "A"], "atoms_that_move_A": [["Ti", 2.38]], "Ti_at_the_top": {"neighbours_A": {"Ru": [2.43, 2.44, 2.44, 2.44]}, "next_atom_beyond_those_A": 2.99, "Voronoi_volume_A3": 17.2, "Bader_charge_e": 1.43}, "top_over_its_two_ends_eV": {"r²SCAN": [0.69, 0.69]}, "top_over_the_lowest_form_eV": {"r²SCAN": 0.69}}, {"hop": 2, "between_forms": ["A", "B"], "atoms_that_move_A": [["Ru", 2.65]], "Ru_at_the_top": {"neighbours_A": {"Ti": [2.38], "Ru": [2.44, 2.48, 2.5]}, "next_atom_beyond_those_A": 2.92, "Voronoi_volume_A3": 17.2, "Bader_charge_e": -0.14}, "top_over_its_two_ends_eV": {"r²SCAN": [2.29, 2.22]}, "top_over_the_lowest_form_eV": {"r²SCAN": 2.29}}], "lowest_route_in_any_direction": {"hops_in_a_repeat": 6, "repeat_A": 4.26, "highest_hop": 2, "migration_barrier_eV": {"r²SCAN": 2.29, "PBEsol": 2.35, "RPBE": 2.13}}}, {"defect": "Ti as an interstitial, or on a site beside an interstitial Ru atom", "not_calculated": "The learned potential put this defect's forms, and any routes that it found, over 1 eV above another's."}], "at_the_boundary": [{"defect": "Ti on a site", "searched": {"PET-MAD": {"starts": 35, "forms": 19}, "r²SCAN": {"forms": 1}}, "forms": [{"form": "A", "Ti": {"height_A": 0.71, "neighbours_A": {"Ru": [2.66, 2.7, 2.73, 2.83, 2.83, 2.91, 2.91, 2.93, 2.93, 3.0, 3.0, 3.2, 3.29]}, "next_atom_beyond_those_A": 3.42, "Voronoi_volume_A3": 16.9, "from_the_nearest_Ru_site_A": 0.3, "Bader_charge_e": 1.49}, "over_the_lowest_form_eV": {"r²SCAN": 0.0}}], "lowest_form_over_the_lowest_state_of_Ti_here_eV": {"r²SCAN": 0.0, "PBEsol": 0.0, "RPBE": 0.0}}, {"defect": "Ti in place of Ru, with one Ru vacancy", "searched": {"PET-MAD": {"starts": 292, "forms": 270, "paths": 678}, "r²SCAN": {"forms": 26, "paths": 21, "further_tops_looked_at": 11}}, "forms": [{"form": "A", "Ti": {"height_A": 0.72, "neighbours_A": {"Ru": [2.72, 2.73, 2.79, 2.79, 2.85, 2.85, 2.86, 2.91, 3.03, 3.05, 3.11, 3.19]}, "next_atom_beyond_those_A": 3.7, "Voronoi_volume_A3": 18.0, "from_the_nearest_Ru_site_A": 0.44, "Bader_charge_e": 1.47}, "emptiest_Ru_site_before_it_was_emptied": {"height_A": 0.61, "neighbours_A": {"Ru": [2.38, 2.41, 2.55, 2.62, 2.62, 2.65, 2.65, 2.69, 2.91, 3.07, 3.07]}, "next_atom_beyond_those_A": 3.51, "Voronoi_volume_A3": 14.0}, "nearest_atom_to_that_site_now_A": 2.08, "Ti_to_that_A": 2.08, "over_the_lowest_form_eV": {"r²SCAN": 0.0}}, {"form": "B", "Ti": {"height_A": 1.85, "neighbours_A": {"Ru": [2.34, 2.36, 2.44, 2.62, 2.63, 2.73, 2.73, 2.8, 2.96, 2.97, 2.97]}, "next_atom_beyond_those_A": 3.36, "Voronoi_volume_A3": 13.7, "from_the_nearest_Ru_site_A": 0.18, "Bader_charge_e": 1.38}, "emptiest_Ru_site_before_it_was_emptied": {"height_A": 1.77, "neighbours_A": {"Ru": [2.38, 2.56, 2.58, 2.58, 2.59, 2.6, 2.66, 2.66, 2.75, 2.75, 2.88]}, "next_atom_beyond_those_A": 3.57, "Voronoi_volume_A3": 13.3}, "nearest_atom_to_that_site_now_A": 2.1, "Ti_to_that_A": 4.26, "over_the_lowest_form_eV": {"r²SCAN": 0.43}}, {"form": "C", "Ti": {"height_A": 3.02, "neighbours_A": {"Ru": [2.41, 2.54, 2.6, 2.65, 2.72, 2.72, 2.73, 2.81, 2.84, 2.96]}, "next_atom_beyond_those_A": 3.42, "Voronoi_volume_A3": 15.5, "from_the_nearest_Ru_site_A": 0.2, "Bader_charge_e": 1.43}, "emptiest_Ru_site_before_it_was_emptied": {"height_A": 1.77, "neighbours_A": {"Ru": [2.38, 2.56, 2.58, 2.58, 2.59, 2.6, 2.66, 2.66, 2.75, 2.75, 2.88]}, "next_atom_beyond_those_A": 3.57, "Voronoi_volume_A3": 13.3}, "nearest_atom_to_that_site_now_A": 2.08, "Ti_to_that_A": 2.39, "over_the_lowest_form_eV": {"r²SCAN": 0.67}}, {"form": "D", "Ti": {"height_A": 0.58, "neighbours_A": {"Ru": [2.62, 2.63, 2.63, 2.64, 2.64, 2.68, 2.71, 2.71, 2.75, 2.79, 2.87, 2.87]}, "next_atom_beyond_those_A": 3.66, "Voronoi_volume_A3": 14.1, "from_the_nearest_Ru_site_A": 0.03, "Bader_charge_e": 1.44}, "emptiest_Ru_site_before_it_was_emptied": {"height_A": 0.61, "neighbours_A": {"Ru": [2.38, 2.41, 2.55, 2.62, 2.62, 2.65, 2.65, 2.69, 2.91, 3.07, 3.07]}, "next_atom_beyond_those_A": 3.51, "Voronoi_volume_A3": 14.0}, "nearest_atom_to_that_site_now_A": 2.1, "Ti_to_that_A": 4.69, "over_the_lowest_form_eV": {"r²SCAN": 0.67}}, {"form": "E", "Ti": {"height_A": 3.05, "neighbours_A": {"Ru": [2.57, 2.59, 2.61, 2.65, 2.65, 2.68, 2.69, 2.7, 2.7, 2.72, 2.8, 3.02]}, "next_atom_beyond_those_A": 3.72, "Voronoi_volume_A3": 13.7, "from_the_nearest_Ru_site_A": 0.1, "Bader_charge_e": 1.44}, "emptiest_Ru_site_before_it_was_emptied": {"height_A": 0.61, "neighbours_A": {"Ru": [2.38, 2.41, 2.55, 2.62, 2.62, 2.65, 2.65, 2.69, 2.91, 3.07, 3.07]}, "next_atom_beyond_those_A": 3.51, "Voronoi_volume_A3": 14.0}, "nearest_atom_to_that_site_now_A": 2.07, "Ti_to_that_A": 4.26, "over_the_lowest_form_eV": {"r²SCAN": 0.68}}, {"form": "F", "Ti": {"height_A": 0.55, "neighbours_A": {"Ru": [2.66, 2.67, 2.67, 2.67, 2.67, 2.69, 2.69, 2.72, 2.74, 2.76, 2.78]}, "next_atom_beyond_those_A": 3.67, "Voronoi_volume_A3": 14.8, "from_the_nearest_Ru_site_A": 0.11, "Bader_charge_e": 1.43}, "emptiest_Ru_site_before_it_was_emptied": {"height_A": 0.61, "neighbours_A": {"Ru": [2.38, 2.41, 2.55, 2.62, 2.62, 2.65, 2.65, 2.69, 2.91, 3.07, 3.07]}, "next_atom_beyond_those_A": 3.51, "Voronoi_volume_A3": 14.0}, "nearest_atom_to_that_site_now_A": 2.1, "Ti_to_that_A": 2.8, "over_the_lowest_form_eV": {"r²SCAN": 0.94}}, {"form": "G", "Ti": {"height_A": 0.54, "neighbours_A": {"Ru": [2.64, 2.64, 2.65, 2.66, 2.66, 2.67, 2.75, 2.76, 2.86, 2.96, 2.98]}, "next_atom_beyond_those_A": 3.58, "Voronoi_volume_A3": 15.8, "from_the_nearest_Ru_site_A": 0.1, "Bader_charge_e": 1.44}, "emptiest_Ru_site_before_it_was_emptied": {"height_A": 2.08, "neighbours_A": {"Ru": [2.64, 2.64, 2.65, 2.65, 2.67, 2.69, 2.71, 2.71, 2.71, 2.74, 2.77, 2.79]}, "next_atom_beyond_those_A": 3.6, "Voronoi_volume_A3": 13.9}, "nearest_atom_to_that_site_now_A": 2.59, "Ti_to_that_A": 2.67, "over_the_lowest_form_eV": {"r²SCAN": 1.72}}, {"form": "H", "Ti": {"height_A": 0.65, "neighbours_A": {"Ru": [2.33, 2.45, 2.45, 2.68, 2.68, 2.71, 2.71, 2.85]}, "next_atom_beyond_those_A": 3.08, "Voronoi_volume_A3": 15.0, "from_the_nearest_Ru_site_A": 0.05, "Bader_charge_e": 1.38}, "emptiest_Ru_site_before_it_was_emptied": {"height_A": 0.59, "neighbours_A": {"Ru": [2.64, 2.64, 2.64, 2.64, 2.65, 2.66, 2.66, 2.7, 2.71, 2.76, 2.88, 2.91]}, "next_atom_beyond_those_A": 3.68, "Voronoi_volume_A3": 14.0}, "nearest_atom_to_that_site_now_A": 2.2, "Ti_to_that_A": 2.96, "over_the_lowest_form_eV": {"r²SCAN": 1.87}}], "lowest_form_over_the_lowest_state_of_Ti_here_eV": {"r²SCAN": 1.39, "PBEsol": 1.46, "RPBE": 1.31}, "main_hops": [{"hop": 1, "between_forms": ["B", "C"], "atoms_that_move_A": [["Ru", 2.57], ["Ti", 2.4]], "Ti_at_the_top": {"height_A": 1.94, "neighbours_A": {"Ru": [2.37, 2.42, 2.44, 2.54, 2.66, 2.68, 2.72, 2.9, 2.91]}, "next_atom_beyond_those_A": 3.04, "Voronoi_volume_A3": 14.0, "Bader_charge_e": 1.36}, "top_over_its_two_ends_eV": {"r²SCAN": [0.96, 0.73]}, "top_over_the_lowest_form_eV": {"r²SCAN": 1.4}}, {"hop": 2, "between_forms": ["E", "E"], "atoms_that_move_A": [["Ru", 2.54], ["Ru", 2.54]], "Ru_at_the_top": {"height_A": 0.74, "neighbours_A": {"Ru": [2.44, 2.45, 2.45, 2.53, 2.55, 2.59, 2.76, 2.86, 2.86, 2.95]}, "next_atom_beyond_those_A": 3.28, "Voronoi_volume_A3": 14.0, "Bader_charge_e": -0.03}, "top_over_its_two_ends_eV": {"r²SCAN": [1.15, 1.15]}, "top_over_the_lowest_form_eV": {"r²SCAN": 1.83}}, {"hop": 3, "between_forms": ["H", "F"], "atoms_that_move_A": [["Ti", 2.85]], "Ti_at_the_top": {"height_A": 0.36, "neighbours_A": {"Ru": [2.33, 2.37, 2.48, 2.48, 2.71, 2.71, 2.9]}, "next_atom_beyond_those_A": 3.12, "Voronoi_volume_A3": 16.1, "Bader_charge_e": 1.38}, "top_over_its_two_ends_eV": {"r²SCAN": [0.43, 1.36]}, "top_over_the_lowest_form_eV": {"r²SCAN": 2.3}}, {"hop": 4, "between_forms": ["one that isn't listed", "one that isn't listed"], "atoms_that_move_A": [["Ru", 1.43], ["Ru", 1.35], ["Ru", 1.23], ["Ru", 0.81]], "Ru_at_the_top": {"height_A": 2.79, "neighbours_A": {"Ru": [2.4, 2.41, 2.44, 2.45, 2.57, 2.57, 2.58, 2.81, 2.99]}, "next_atom_beyond_those_A": 3.19, "Voronoi_volume_A3": 13.3, "Bader_charge_e": -0.05}, "top_over_the_lowest_form_eV": {"r²SCAN": 2.37}}, {"hop": 5, "between_forms": ["D", "G"], "atoms_that_move_A": [["Ru", 2.64], ["Ru", 2.15]], "Ru_at_the_top": {"height_A": 1.74, "neighbours_A": {"Ru": [2.44, 2.48, 2.48, 2.64, 2.85, 2.85, 2.85, 2.85], "Ti": [2.55]}, "next_atom_beyond_those_A": 3.37, "Voronoi_volume_A3": 15.4, "Bader_charge_e": -0.19}, "top_over_its_two_ends_eV": {"r²SCAN": [1.77, 0.72]}, "top_over_the_lowest_form_eV": {"r²SCAN": 2.45}}, {"hop": 6, "between_forms": ["H", "one that isn't listed"], "atoms_that_move_A": [["Ru", 2.6], ["Ru", 2.3]], "Ru_at_the_top": {"height_A": 0.9, "neighbours_A": {"Ru": [2.45, 2.47, 2.48, 2.63, 2.76, 2.77, 2.8, 2.82, 2.99, 3.06]}, "next_atom_beyond_those_A": 3.33, "Voronoi_volume_A3": 15.6, "Bader_charge_e": -0.0}, "top_over_the_lowest_form_eV": {"r²SCAN": 2.45}}], "lowest_route_along_[0001]": {"hops_in_a_repeat": 11, "repeat_A": {"[0001]": 4.26, "[4-510]": 0.0}, "highest_hop": 2, "migration_barrier_eV": {"r²SCAN": 1.83, "PBEsol": 1.95, "RPBE": 1.74}}, "lowest_route_along_[4-510]": {"hops_in_a_repeat": 14, "repeat_A": {"[0001]": 0.0, "[4-510]": 7.15}, "highest_hop": 6, "migration_barrier_eV": {"r²SCAN": 2.45, "PBEsol": 2.64, "RPBE": 2.35}}}, {"defect": "Ti as an interstitial, or on a site beside an interstitial Ru atom", "searched": {"PET-MAD": {"starts": 209, "forms": 93, "paths": 1113}, "r²SCAN": {"forms": 22, "paths": 7, "further_tops_looked_at": 20}}, "forms": [{"form": "A", "Ti": {"height_A": 0.61, "neighbours_A": {"Ru": [2.69, 2.84, 2.84, 2.92, 2.92, 2.94, 2.94, 2.94, 2.94, 2.97, 2.97, 3.15, 3.15, 3.42, 3.47, 3.47, 3.53, 3.58, 3.58]}, "next_atom_beyond_those_A": 4.47, "Voronoi_volume_A3": 17.7, "from_the_nearest_Ru_site_A": 0.4, "Bader_charge_e": 1.51}, "Ru_atom_farthest_off_a_site": {"height_A": 0.59, "neighbours_A": {"Ru": [2.24, 2.37, 2.37, 2.51, 2.52]}, "next_atom_beyond_those_A": 2.86, "Voronoi_volume_A3": 14.2, "from_the_nearest_Ru_site_A": 1.23}, "Ti_to_that_A": 3.15, "host_atoms_well_off_their_sites": 2, "over_the_lowest_form_eV": {"r²SCAN": 0.0}}, {"form": "B", "Ti": {"height_A": 0.59, "neighbours_A": {"Ru": [2.68, 2.77, 2.79, 2.94, 2.94, 2.94, 2.95, 2.95, 2.95, 2.98, 2.98]}, "next_atom_beyond_those_A": 3.38, "Voronoi_volume_A3": 17.9, "from_the_nearest_Ru_site_A": 0.41, "Bader_charge_e": 1.49}, "Ru_atom_farthest_off_a_site": {"height_A": 0.49, "neighbours_A": {"Ru": [2.14, 2.48, 2.55, 2.55, 2.57, 2.59, 2.62, 2.62, 2.69]}, "next_atom_beyond_those_A": 3.46, "Voronoi_volume_A3": 13.2, "from_the_nearest_Ru_site_A": 1.48}, "Ti_to_that_A": 4.4, "host_atoms_well_off_their_sites": 1, "over_the_lowest_form_eV": {"r²SCAN": 0.04}}, {"form": "C", "Ti": {"height_A": 2.26, "neighbours_A": {"Ru": [2.53, 2.58, 2.58, 2.67, 2.72, 2.74, 2.75, 2.89, 2.92, 2.95, 3.1]}, "next_atom_beyond_those_A": 3.54, "Voronoi_volume_A3": 15.7, "from_the_nearest_Ru_site_A": 0.17, "Bader_charge_e": 1.43}, "Ru_atom_farthest_off_a_site": {"height_A": 0.47, "neighbours_A": {"Ru": [2.15, 2.48, 2.55, 2.55, 2.58, 2.59, 2.64, 2.65, 2.72]}, "next_atom_beyond_those_A": 3.49, "Voronoi_volume_A3": 13.5, "from_the_nearest_Ru_site_A": 1.46}, "Ti_to_that_A": 3.68, "host_atoms_well_off_their_sites": 2, "over_the_lowest_form_eV": {"r²SCAN": 0.85}}, {"form": "D", "Ti": {"height_A": 2.06, "neighbours_A": {"Ru": [2.59, 2.63, 2.66, 2.66, 2.7, 2.7, 2.73, 2.73, 2.79, 2.81, 2.83, 3.06]}, "next_atom_beyond_those_A": 3.54, "Voronoi_volume_A3": 14.6, "from_the_nearest_Ru_site_A": 0.06, "Bader_charge_e": 1.45}, "Ru_atom_farthest_off_a_site": {"height_A": 0.46, "neighbours_A": {"Ru": [2.14, 2.49, 2.55, 2.55, 2.58, 2.6, 2.66, 2.66, 2.75]}, "next_atom_beyond_those_A": 3.51, "Voronoi_volume_A3": 13.6, "from_the_nearest_Ru_site_A": 1.45}, "Ti_to_that_A": 3.54, "host_atoms_well_off_their_sites": 2, "over_the_lowest_form_eV": {"r²SCAN": 1.0}}, {"form": "E", "Ti": {"height_A": 1.68, "neighbours_A": {"Ru": [2.14, 2.41, 2.54, 2.54, 2.55, 2.62, 2.7, 2.7, 2.86]}, "next_atom_beyond_those_A": 3.49, "Voronoi_volume_A3": 13.6, "from_the_nearest_Ru_site_A": 0.69, "Bader_charge_e": 1.29}, "Ru_atom_farthest_off_a_site": {"height_A": 0.44, "neighbours_A": {"Ti": [2.14], "Ru": [2.49, 2.57, 2.58, 2.58, 2.59, 2.61, 2.61, 2.62]}, "next_atom_beyond_those_A": 3.38, "Voronoi_volume_A3": 13.1, "from_the_nearest_Ru_site_A": 1.45}, "Ti_to_that_A": 2.14, "host_atoms_well_off_their_sites": 1, "over_the_lowest_form_eV": {"r²SCAN": 1.02}}, {"form": "F", "Ti": {"height_A": 3.28, "neighbours_A": {"Ru": [2.24, 2.41, 2.62, 2.62, 2.7, 2.74, 2.78, 2.92, 2.92, 2.93, 2.94]}, "next_atom_beyond_those_A": 3.46, "Voronoi_volume_A3": 14.2, "from_the_nearest_Ru_site_A": 0.73, "Bader_charge_e": 1.37}, "Ru_atom_farthest_off_a_site": {"height_A": 2.26, "neighbours_A": {"Ru": [2.27, 2.51, 2.61, 2.61, 2.62, 2.62, 2.65, 2.71, 2.99, 2.99], "Ti": [2.41]}, "next_atom_beyond_those_A": 3.6, "Voronoi_volume_A3": 12.9, "from_the_nearest_Ru_site_A": 1.42}, "Ti_to_that_A": 2.41, "host_atoms_well_off_their_sites": 7, "over_the_lowest_form_eV": {"r²SCAN": 1.93}}], "lowest_form_over_the_lowest_state_of_Ti_here_eV": {"r²SCAN": 1.14, "PBEsol": 1.25, "RPBE": 1.07}, "main_hops": [{"hop": 1, "between_forms": ["one that isn't listed", "one that isn't listed"], "atoms_that_move_A": [["Ru", 2.43], ["Ru", 2.43], ["Ru", 0.83], ["Ru", 0.83]], "Ru_at_the_top": {"height_A": 0.65, "neighbours_A": {"Ru": [2.41, 2.43, 2.46, 2.54, 2.55, 2.79]}, "next_atom_beyond_those_A": 3.12, "Voronoi_volume_A3": 15.6, "Bader_charge_e": -0.02}, "top_over_the_lowest_form_eV": {"r²SCAN": 1.57}}, {"hop": 2, "between_forms": ["C", "E"], "atoms_that_move_A": [["Ru", 2.48], ["Ti", 2.26], ["Ru", 1.52]], "Ti_at_the_top": {"height_A": 1.73, "neighbours_A": {"Ru": [2.27, 2.36, 2.42, 2.49, 2.5, 2.75, 2.89]}, "next_atom_beyond_those_A": 2.97, "Voronoi_volume_A3": 14.1, "Bader_charge_e": 1.32}, "top_over_its_two_ends_eV": {"r²SCAN": [0.79, 0.62]}, "top_over_the_lowest_form_eV": {"r²SCAN": 1.64}}, {"hop": 3, "between_forms": ["F", "D"], "atoms_that_move_A": [["Ti", 2.28], ["Ru", 2.25], ["Ru", 1.82], ["Ru", 1.13], ["Ru", 1.12], ["Ru", 0.88], ["Ru", 0.88]], "Ti_at_the_top": {"height_A": 2.58, "neighbours_A": {"Ru": [2.32, 2.4, 2.41, 2.43, 2.61, 2.67]}, "next_atom_beyond_those_A": 2.99, "Voronoi_volume_A3": 14.5, "Bader_charge_e": 1.33}, "top_over_its_two_ends_eV": {"r²SCAN": [1.98, 2.92]}, "top_over_the_lowest_form_eV": {"r²SCAN": 3.91}}], "lowest_route_along_[0001]": {"hops_in_a_repeat": 5, "repeat_A": {"[0001]": 4.26, "[4-510]": 0.0}, "highest_hop": 2, "migration_barrier_eV": {"r²SCAN": 1.64, "PBEsol": 1.68, "RPBE": 1.61}}, "lowest_route_along_[4-510]": {"hops_in_a_repeat": 8, "repeat_A": {"[0001]": 0.0, "[4-510]": 7.15}, "highest_hop": 3, "migration_barrier_eV": {"r²SCAN": 3.91, "PBEsol": 4.06, "RPBE": 3.72}}}], "result": {"in the perfect crystal": {"carried_in_r²SCAN_by": "Ti in place of Ru, with one Ru vacancy", "activation_energy_eV": {"r²SCAN": 5.06, "PBEsol": 5.33, "RPBE": 4.73}}, "along [0001]": {"carried_in_r²SCAN_by": "Ti as an interstitial, or on a site beside an interstitial Ru atom", "activation_energy_eV": {"r²SCAN": 2.78, "PBEsol": 2.94, "RPBE": 2.68}}, "along [4-510]": {"carried_in_r²SCAN_by": "Ti in place of Ru, with one Ru vacancy", "activation_energy_eV": {"r²SCAN": 3.85, "PBEsol": 4.1, "RPBE": 3.66}}, "segregation_energy_eV_negative_if_bound": {"r²SCAN": -0.97, "PBEsol": -1.03, "RPBE": -0.94}, "easiest_top_over_the_lowest_state_in_the_perfect_crystal_eV": {"r²SCAN": 1.81, "PBEsol": 1.91, "RPBE": 1.74}, "easiest_direction_less_the_perfect_crystal_eV": {"r²SCAN": -2.28, "PBEsol": -2.39, "RPBE": -2.05}, "agreement": "The methods agree on the sign. In r²SCAN, PBEsol and RPBE the activation energy is lower along the boundary. They span 0.34 eV, or 14% of the largest.", "with_the_segregation_energy_counted": {"about": "That difference plus the segregation energy is the change in the activation energy of the flux of Ti, while it's dilute and in equilibrium with the perfect crystal. A strongly bound one soon fills its sites, and then gains less.", "easiest_direction_less_the_perfect_crystal_eV": {"r²SCAN": -3.25, "PBEsol": -3.42, "RPBE": -2.98}, "agreement": "The methods agree on the sign. In r²SCAN, PBEsol and RPBE that flux has a lower activation energy along the boundary. They span 0.44 eV, or 13% of the largest."}, "log10_rates": {"about": "The common logarithm of (kT/h) exp(−E/kT), per second, with that activation energy as E. The prefactor is assumed, and entropies and correlation are left out, so it may be off by a few powers of ten.", "at_100_C": {"easiest direction": {"r²SCAN": -24.7, "PBEsol": -26.8, "RPBE": -23.3, "spread": 3.5}, "perfect crystal": {"r²SCAN": -55.4, "PBEsol": -59.1, "RPBE": -51.0, "spread": 8.1}}, "at_400_C": {"easiest direction": {"r²SCAN": -7.7, "PBEsol": -8.9, "RPBE": -6.9, "spread": 2.0}, "perfect crystal": {"r²SCAN": -24.7, "PBEsol": -26.8, "RPBE": -22.3, "spread": 4.5}}}}, "structures": {"of": "Ti as an interstitial, or on a site beside an interstitial Ru atom, at the boundary, relaxed in r²SCAN", "cell_A": [[4.2623, 7.1544, 0.0], [-4.2623, 7.1544, 0.0], [0.0, 0.0, 24.4834]], "boundary_at_z_A": 12.24, "symbols": "Ru Ru Ru Ru Ru Ru Ru Ru Ru Ru Ru Ru Ru Ru Ru Ru Ru Ru Ru Ru Ru Ru Ru Ru Ru Ru Ru Ru Ru Ru Ru Ru Ru Ru Ru Ru Ru Ru Ru Ru Ru Ru Ru Ru Ru Ru Ru Ru Ru Ru Ru Ru Ru Ru Ru Ru Ru Ru Ru Ru Ru Ru Ru Ru Ru Ru Ru Ru Ru Ru Ru Ru Ru Ru Ru Ru Ru Ru Ru Ru Ru Ru Ru Ru Ru Ru Ru Ru Ru Ru Ru Ru Ru Ru Ru Ru Ru Ru Ru Ru Ru Ru Ru Ru Ru Ru Ru Ru Ti", "lowest_form_A": [[1.07, 2.71, 0.56], [3.2, 4.31, 0.59], [1.07, 0.13, 0.99], [3.2, 1.68, 1.77], [1.07, 2.33, 22.51], [3.2, 6.45, 23.43], [1.07, 4.99, 23.68], [3.2, 1.66, 23.88], [1.07, 9.87, 0.56], [3.2, 11.46, 0.59], [1.07, 7.28, 0.99], [3.2, 8.84, 1.77], [1.07, 9.48, 22.51], [3.2, 13.6, 23.43], [1.07, 12.14, 23.68], [3.2, 8.81, 23.88], [1.07, 4.82, 2.04], [3.2, 6.3, 2.31], [1.07, 2.25, 3.1], [3.2, 3.8, 3.27], [1.07, 6.86, 3.79], [3.2, 1.22, 4.25], [1.07, 4.31, 4.73], [3.2, 5.85, 4.99], [1.07, 1.75, 5.67], [3.2, 3.28, 5.92], [1.06, 6.37, 6.47], [3.2, 0.73, 6.84], [1.07, 3.81, 7.38], [3.2, 5.35, 7.63], [1.06, 1.26, 8.27], [3.2, 2.79, 8.6], [1.04, 5.88, 9.08], [3.2, 0.23, 9.46], [1.06, 3.31, 10.04], [3.2, 4.81, 10.2], [0.93, 0.81, 10.86], [3.2, 2.29, 11.25], [1.14, 5.4, 11.6], [3.2, 4.44, 12.83], [1.09, 2.84, 12.83], [3.2, 2.31, 14.41], [1.14, 5.41, 14.06], [0.94, 0.84, 14.8], [3.2, 4.85, 15.46], [1.06, 3.35, 15.63], [3.2, 0.27, 16.2], [1.04, 5.93, 16.58], [3.2, 2.83, 17.07], [1.07, 1.31, 17.38], [3.2, 5.41, 18.03], [1.07, 3.88, 18.28], [3.2, 0.79, 18.81], [1.06, 6.43, 19.21], [3.2, 3.36, 19.74], [1.07, 1.82, 19.96], [3.2, 5.9, 20.68], [1.07, 4.38, 20.95], [3.2, 1.3, 21.38], [1.07, 6.95, 21.82], [3.2, 3.9, 22.42], [1.06, 11.98, 2.04], [3.2, 13.46, 2.31], [1.07, 9.4, 3.1], [3.2, 10.95, 3.27], [1.06, 14.02, 3.79], [3.2, 8.38, 4.24], [1.06, 11.47, 4.73], [3.2, 13.0, 4.99], [1.06, 8.91, 5.67], [3.2, 10.44, 5.93], [1.07, 13.52, 6.47], [3.2, 7.89, 6.83], [1.07, 10.97, 7.38], [3.2, 12.5, 7.63], [1.07, 8.42, 8.27], [3.2, 9.95, 8.6], [1.09, 13.04, 9.08], [3.2, 7.36, 9.39], [1.07, 10.46, 10.04], [3.2, 12.0, 10.23], [1.2, 7.96, 10.86], [3.2, 9.52, 11.32], [0.99, 12.55, 11.6], [3.2, 11.73, 12.83], [1.04, 9.99, 12.83], [2.08, 14.47, 12.83], [0.99, 12.56, 14.06], [3.2, 9.55, 14.35], [1.2, 8.0, 14.8], [3.2, 12.05, 15.43], [1.07, 10.5, 15.63], [3.2, 7.41, 16.26], [1.09, 13.08, 16.58], [3.2, 10.0, 17.06], [1.07, 8.46, 17.38], [3.2, 12.57, 18.04], [1.06, 11.03, 18.28], [3.2, 7.95, 18.82], [1.07, 13.59, 19.21], [3.2, 10.51, 19.73], [1.06, 8.98, 19.96], [3.2, 13.06, 20.68], [1.07, 11.54, 20.95], [3.2, 8.46, 21.38], [1.07, 14.11, 21.82], [3.2, 11.05, 22.42], [4.32, 0.16, 12.83], [3.2, 7.14, 12.85]], "top_of_the_easiest_route_A": [[1.07, 2.71, 0.56], [3.2, 4.31, 0.59], [1.07, 0.13, 0.99], [3.2, 1.68, 1.77], [1.07, 2.33, 22.51], [3.2, 6.45, 23.43], [1.07, 4.99, 23.68], [3.2, 1.66, 23.88], [1.07, 9.87, 0.56], [3.2, 11.46, 0.59], [1.07, 7.28, 0.99], [3.2, 8.84, 1.77], [1.07, 9.48, 22.51], [3.2, 13.6, 23.43], [1.07, 12.14, 23.68], [3.2, 8.81, 23.88], [1.07, 4.82, 2.05], [3.2, 6.3, 2.32], [1.07, 2.25, 3.1], [3.21, 3.8, 3.28], [1.08, 6.86, 3.8], [3.21, 1.22, 4.25], [1.08, 4.31, 4.74], [3.21, 5.85, 5.0], [1.08, 1.76, 5.69], [3.21, 3.29, 5.94], [1.08, 6.37, 6.48], [3.22, 0.74, 6.83], [1.09, 3.81, 7.4], [3.22, 5.35, 7.65], [1.08, 1.25, 8.32], [3.22, 2.78, 8.6], [1.1, 5.88, 9.09], [3.2, 0.26, 9.41], [1.09, 3.28, 10.06], [3.23, 4.84, 10.24], [1.08, 0.78, 11.01], [3.2, 2.26, 11.32], [1.13, 5.31, 11.59], [3.14, 4.39, 12.83], [1.05, 2.78, 12.84], [3.18, 6.92, 12.23], [1.05, 5.56, 14.0], [3.23, 2.35, 14.4], [3.13, 4.87, 15.44], [1.03, 3.28, 15.55], [3.26, 0.29, 16.28], [1.04, 5.88, 16.59], [3.15, 2.83, 17.05], [1.05, 1.3, 17.34], [3.18, 5.42, 18.03], [1.04, 3.88, 18.27], [3.18, 0.8, 18.84], [1.05, 6.42, 19.2], [3.19, 3.36, 19.73], [1.05, 1.82, 19.93], [3.19, 5.9, 20.67], [1.06, 4.38, 20.94], [3.19, 1.31, 21.37], [1.06, 6.95, 21.82], [3.19, 3.89, 22.42], [1.07, 11.98, 2.05], [3.2, 13.46, 2.32], [1.07, 9.4, 3.1], [3.21, 10.95, 3.27], [1.08, 14.01, 3.8], [3.21, 8.37, 4.26], [1.08, 11.47, 4.74], [3.21, 13.0, 5.0], [1.08, 8.91, 5.68], [3.21, 10.44, 5.94], [1.08, 13.52, 6.48], [3.22, 7.89, 6.84], [1.09, 10.97, 7.39], [3.22, 12.5, 7.64], [1.1, 8.4, 8.31], [3.22, 9.93, 8.59], [1.09, 13.04, 9.09], [3.23, 7.39, 9.49], [1.09, 10.47, 10.09], [3.22, 12.0, 10.25], [1.17, 7.98, 10.91], [3.23, 9.46, 11.32], [1.07, 12.55, 11.63], [3.21, 11.6, 12.82], [1.05, 9.98, 12.81], [3.45, 14.02, 11.88], [0.96, 12.41, 14.05], [3.07, 9.58, 14.36], [1.06, 7.9, 14.57], [3.2, 12.01, 15.43], [1.04, 10.48, 15.66], [3.13, 7.42, 16.24], [1.04, 13.1, 16.53], [3.18, 9.98, 17.07], [1.06, 8.47, 17.36], [3.17, 12.56, 18.02], [1.05, 11.04, 18.26], [3.18, 7.95, 18.81], [1.05, 13.58, 19.2], [3.18, 10.51, 19.73], [1.05, 8.98, 19.95], [3.19, 13.06, 20.68], [1.06, 11.54, 20.95], [3.19, 8.46, 21.37], [1.06, 14.1, 21.82], [3.2, 11.05, 22.42], [0.34, 0.52, 14.27], [2.61, -0.04, 13.98]]}, "notes_on_the_results": {"doubts": ["For Ti as an interstitial, or on a site beside an interstitial Ru atom, at the boundary: its highest hop along [0001] moves 3 atoms at once, by 6.3 Å in all, in a cell only 8.3 Å wide, so its barrier may depend on that width.", "For Ti as an interstitial, or on a site beside an interstitial Ru atom, at the boundary: its highest hop along [4-510] moves 7 atoms at once, by 10.4 Å in all, in a cell only 8.3 Å wide, so its barrier may depend on that width."]}, "run_times": ["search for forms and paths on the learned potential PET-MAD, 31 runs (95 to 109 atoms): 2 to 3,744 s each on 8 vCPUs (AMD EPYC, Intel Xeon).", "search for forms and paths on the learned potential PET-MAD, 2 runs (107 to 109 atoms): 3,174 to 4,794 s each on 16 vCPUs (AMD EPYC).", "r²SCAN relaxations of forms, paths and saddles in the DFT code, 109 runs (95 to 109 atoms): 154 to 6,799 s each on 8 vCPUs (AMD EPYC, AMD EPYC 9755, Intel Xeon, Intel Xeon 6975P-C).", "r²SCAN single point, with a search for lower electronic states, in the DFT code, 10 runs (108 to 109 atoms): 38 to 69 s each on one H100.", "PBEsol stresses of the perfect crystal, for its lattice, in the DFT code (2 atoms): 13 s on 16 vCPUs (AMD EPYC).", "PBEsol single point, with a search for lower electronic states, in the DFT code, 14 runs (95 to 109 atoms): 238 to 765 s each on 8 vCPUs (AMD EPYC, AMD EPYC 9755, Intel Xeon, Intel Xeon 6975P-C).", "RPBE stresses of the perfect crystal, for its lattice, in the DFT code (2 atoms): 13 s on 16 vCPUs (AMD EPYC).", "RPBE single point, with a search for lower electronic states, in the DFT code, 14 runs (95 to 109 atoms): 251 to 750 s each on 8 vCPUs (AMD EPYC, AMD EPYC 9755, Intel Xeon).", "r²SCAN single point, with a search for lower electronic states, in the DFT code, 14 runs (107 atoms): 489 to 1,137 s each on 16 vCPUs (AMD EPYC, AMD EPYC 9755, Intel Xeon, Intel Xeon 6975P-C).", "r²SCAN single point, with a search for lower electronic states, in the DFT code (108 atoms): 37 s on one H200.", "r²SCAN single point, with a search for lower electronic states, in the DFT code, 8 runs (95 to 96 atoms): 522 to 679 s each on 8 vCPUs (AMD EPYC)."]}